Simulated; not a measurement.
{"formula": "FrGdS4", "space_group": "P4/nbm", "property": "effective masses", "method": {"name": "r²SCAN+rVV10 without spin–orbit coupling or phonons, as the bare bands' conductivity masses, averaged over each edge's carriers at 300 K", "program": "The DFT code and BoltzTraP2 26.3.1", "known_error": "We have no test on magnets, whose masses depend strongly on the functional."}, "notes": ["A carrier's mass is the harmonic mean over directions.", "The distance to the next band is the least at one k-point, among the states within 0.1 eV of the edge.", "The moments are held in their order, which a real crystal may have lost at 300 K. Another order, even of nearly the same energy, can halve or double a heavy mass.", "Values are capped at 50 mₑ. A heavier mass is only rough, and the interpolation's noise can make it far too light.", "Coordinates of k are in the reciprocal axes of the conventional cell.", "The remaining notes are on the crystal's structure and ground state.", "Nearly all the compounds of Fr from which the hull is built are copies of like elements' compounds, so a missing competing phase is likelier than usual.", "The gap in r²SCAN+rVV10 is typically 20 to 30% too narrow, by our tests.", "r²SCAN+rVV10 can choose the wrong magnetic order, or give one to a crystal that really has none."], "structure": {"origin_choice": 2, "cell": {"a": 5.989, "c": 8.753}, "sites": [["Fr", "2a", 0.25, 0.25, 0], ["Gd", "2b", 0.25, 0.25, 0.5], ["S", "8m", 0.1258, 0.8742, 0.3142]], "relaxed_in": "r²SCAN+rVV10", "starting_structure": "a guess, made by putting other elements into another crystal's structure, with its cell estimated from like compounds, by learned potentials and a fit to DFT's volumes"}, "values": {"electron_mass_mₑ": 0.7, "electron_masses_by_direction_mₑ": {"in the ab plane": 0.5, "along c": 3.5}, "electron_density_of_states_mass_mₑ": 2.5, "effective_density_of_conduction_states_at_300_K_per_cm3": 1e+20, "conduction_bottom_at": "near k = (0.29, 0.29, 0)", "distance_to_the_next_conduction_band_of_its_spin_eV": 0.24, "hole_mass_mₑ": 0.58, "hole_masses_by_direction_mₑ": {"in the ab plane": 0.38, "along c": "over 50"}, "hole_density_of_states_mass_mₑ": 1.4, "effective_density_of_valence_states_at_300_K_per_cm3": 4.3e+19, "valence_top_at": "Γ", "distance_to_the_next_valence_band_of_its_spin_eV": 0.66}, "ground_state": {"method": "r²SCAN+rVV10", "program": "dft", "energy_above_hull_meV_per_atom": 8, "magnetic_order": "antiferromagnetic"}, "notes_on_the_results": {"notes": ["Holes, whose edge lies at Γ: 0.38 mₑ in the ab plane and 1100 along c, with a harmonic mean of 0.58. Their density-of-states mass, with all bands and valleys, is 1.43 mₑ. At the edge's own wavevector, the next band of its spin lies 0.78 eV lower. Among the states within 0.1 eV of the edge, that vertical distance falls to about 0.66 eV."]}, "run_times": {"this_property": ["r²SCAN+rVV10 single point with band energies, 7 runs (12 atoms, 150 k-points, spin-polarised): from 46 s (bands at 30 k-points) to 3.9 min (bands at 246 k-points) on 16 vCPUs (Intel Xeon), summing to 14 min.", "BoltzTraP2, band interpolation and Boltzmann transport (12 atoms, 10 bands, 592 irreducible k-points): 19 s on 4 vCPUs (Intel Xeon).", "Together these used 3.8 vCPU-hours."]}}